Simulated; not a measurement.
{"title": "Ordered monolayers of R–SH (R = phenyl) on bare β-Ga₂O₃(010)", "method": "Plane-wave PAW DFT in VASP 6.6.1, at 0 K with no vibrations. rev-vdW-DF2 relaxed the structures, and r²SCAN+rVV10, optB88-vdW and BEEF-vdW are single points on those. The three vdW-DFs use VASP's recommended PAW datasets at 500 eV, and r²SCAN+rVV10 harder ones at 600 eV. The single points have real-space projectors, a dipole correction and on a metal a finer mesh of k-points than the relaxations. Smearing is Gaussian, of 0.15 eV on a metal and otherwise 0.03, and energies are extrapolated to none. At each density, rigid molecules with extended chains were packed from random starts, the learned potential PET-MAD-S with D3 relaxed and varied the best of those, and DFT relaxed the lowest few. The free molecule is the lowest of up to four conformers, with its chain extended. A second search on the potential began from the lowest arrangements of the heads and their protons that it had found with ethyl tails.", "known_errors": "This kind of calculation missed our marks against measured monolayers, each of which was compared at its measured density, or else at the one with the lowest energy per molecule. For 33 layers the change of work function was off by 0.5 to 0.6 eV (69 to 87%, by the functional), mostly too negative, which is about as poor as guessing one value. Only 8 of those were measured from a clean face, and there rev-vdW-DF2 was off by 0.4 eV (56%). The tilts of 22 were off by 23° (109%), mostly too large. The thicknesses of 13 were off by 18%, and the densities of 18 by 19%, both mostly too small. The energies are unchecked. A second, harder search of 55 random layers found a packing over 0.1 eV lower for 3 of them, by up to 0.3 eV (16%). It moved their changes of work function, which depend strongly on the packing, by about 0.14 eV (12%) on average, and by up to 1.6 eV. Finer k-points moved 16 layers' energies by at most 0.02 eV (0.3% on average). The layer is a perfect crystal with at most three molecules in its cell, on a flat face. So small a cell can space the heads unevenly, which overstates a layer's crowding. A real layer has disordered chains, domains and pinholes, and may rebuild the face, as thiolates do on Cu, Ag and Au by binding adatoms. The search started from the stated form of the head, with acidic protons free to move, so another form may be lower. No barrier to forming the layer, or to its falling apart, was calculated. The energies leave out the entropy that a gas loses on binding, and any solvent, so they don't by themselves say which density forms. ", "face": {"name": "bare β-Ga₂O₃(010)", "made": "The slab was cut from the bulk crystal, with 6 planes, of which the lowest 2 are held. Its back is bare and relaxed. It keeps the lattice constants of r²SCAN+rVV10, and was relaxed again in each layer's own cell.", "known_error": "The values are for the face as it was prepared, unless a doubt says otherwise. "}, "molecule": {"formula": "C₆H₆S", "smiles": "Sc1ccccc1", "R": "phenyl"}, "equation": "R–SH → RS* + H*", "notation": "* marks what is on the face, and a negative energy is downhill from the clean face and the gas. The H* is on one of the face's anions. A tilt is from the face's normal, and the thickness runs from the clean face's highest atom to each molecule's highest, both other than H, and is averaged over the cell's molecules. The change of work function is that of the vacuum level over the face, against that under the slab. It leaves out band bending.", "layers": [{"molecules_per_nm²": 4.37, "area_per_molecule_Å²": 22.9, "molecules_in_the_cell": 3, "k_points": "2×3", "energy_per_area_in_rev-vdW-DF2_eV_per_nm²": -9.4, "tilt_of_each_tail_degrees": [33, 37, 38], "thickness_Å": 5.3, "each_molecule's_bonds_to_the_face_Å": ["S–Ga 2.33", "S–Ga 2.32", "S–Ga 2.33, S–Ga 2.39"], "packings_relaxed_with_the_potential": 387, "DFT's_other_packings_above_it_eV_per_molecule": [0.03, 0.08]}, {"molecules_per_nm²": 2.91, "area_per_molecule_Å²": 34.4, "molecules_in_the_cell": 2, "k_points": "2×3", "energy_per_area_in_rev-vdW-DF2_eV_per_nm²": -7.2, "tilt_of_each_tail_degrees": [36, 64], "thickness_Å": 4.6, "each_molecule's_bonds_to_the_face_Å": ["S–Ga 2.34, S–Ga 2.41", "S–Ga 2.30"], "packings_relaxed_with_the_potential": 337, "DFT's_other_packings_above_it_eV_per_molecule": [0.03, 0.08]}, {"molecules_per_nm²": 1.46, "area_per_molecule_Å²": 68.7, "molecules_in_the_cell": 1, "k_points": "2×3", "energy_per_area_in_rev-vdW-DF2_eV_per_nm²": -4.1, "tilt_of_each_tail_degrees": [57], "thickness_Å": 4.1, "each_molecule's_bonds_to_the_face_Å": ["S–Ga 2.40, S–Ga 2.40"], "packings_relaxed_with_the_potential": 162, "DFT's_other_packings_above_it_eV_per_molecule": [0.05, 0.06]}], "between_the_densities": {"one_density_is_within_0.05_eV_of_the_lowest_in_every_method": true, "note": "An added molecule's energy is a small difference between two layers, which magnifies their errors several times."}, "structure_of_one_layer": {"molecules_per_nm²": 4.37, "cell_Å": [[2.884, 11.854, 0.0], [-5.797, 0.0, 0.0], [0.0, 0.0, 36.0]], "atoms_Å": ["Ga -2.88 7.38 1.37 held", "Ga -0.05 4.48 1.37 held", "Ga 1.46 10.06 1.40 held", "Ga -4.38 1.80 1.40 held", "O -1.26 7.88 1.00 held", "O -1.66 3.98 1.00 held", "O 1.37 8.22 1.04 held", "O -4.30 3.64 1.04 held", "O -4.34 0.07 1.01 held", "O 1.42 11.79 1.01 held", "Ga -1.46 0.98 2.49 held", "Ga -1.47 10.88 2.49 held", "Ga -2.79 4.06 2.47 held", "Ga -0.13 7.80 2.47 held", "O 0.07 2.01 2.72 held", "O -2.99 9.85 2.72 held", "O -2.98 2.07 2.68 held", "O 0.05 9.79 2.68 held", "O 0.10 5.85 2.57 held", "O -3.03 6.01 2.57 held", "Ga -2.92 6.96 4.20", "Ga -0.00 4.90 4.19", "Ga 1.55 9.97 4.27", "Ga -4.48 1.90 4.27", "O -1.29 7.81 4.11", "O -1.63 4.05 4.11", "O 1.31 7.99 4.15", "O -4.23 3.86 4.14", "O -4.32 -0.02 4.14", "O -1.49 0.03 4.16", "Ga -1.47 1.01 5.74", "Ga -1.45 10.84 5.70", "Ga -2.80 4.02 5.66", "Ga -0.11 7.84 5.65", "O 0.13 1.93 5.80", "O -3.06 9.95 5.80", "O -3.03 2.05 5.72", "O 0.11 9.81 5.71", "O 0.05 5.93 5.70", "O -2.98 5.92 5.71", "Ga -2.97 6.88 7.29", "Ga 0.05 4.93 7.25", "Ga 1.54 9.95 7.32", "Ga -4.44 1.93 7.31", "O -1.38 7.82 7.18", "O -1.53 4.01 7.20", "O 1.33 7.98 7.22", "O -4.24 3.88 7.20", "O -1.40 11.85 7.29", "O -1.52 0.04 7.37", "Ga -1.74 1.06 8.94", "Ga -1.23 10.86 8.83", "Ga -2.60 4.09 8.77", "Ga -0.29 7.81 8.71", "O 0.04 1.68 8.93", "O -2.94 10.10 8.93", "O -3.12 2.24 8.72", "O 0.16 9.66 8.64", "O 0.24 5.97 8.79", "O -3.11 5.89 8.83", "S -1.29 3.82 10.68", "C -2.10 4.55 12.07", "C -3.38 5.13 12.05", "C -3.93 5.66 13.21", "C -3.24 5.60 14.43", "C -1.97 5.01 14.46", "C -1.40 4.50 13.30", "H -3.94 5.19 11.12", "H -4.91 6.13 13.17", "H -3.68 6.02 15.33", "H -1.40 4.97 15.40", "H -0.41 4.05 13.32", "S -1.58 7.78 10.64", "C -0.54 8.30 11.98", "C -1.06 8.18 13.28", "C -0.32 8.58 14.39", "C 0.97 9.09 14.23", "C 1.51 9.16 12.94", "C 0.77 8.76 11.83", "H -2.06 7.75 13.42", "H -0.75 8.48 15.39", "H 1.56 9.41 15.09", "H 2.53 9.53 12.80", "H 1.22 8.83 10.84", "S -2.83 -0.24 10.62", "C -3.84 0.66 11.77", "C -5.13 0.15 12.01", "C -5.85 0.59 13.11", "C -5.31 1.55 13.97", "C -4.05 2.07 13.71", "C -3.30 1.62 12.62", "H -5.55 -0.63 11.36", "H -6.84 0.15 13.31", "H -5.89 1.89 14.84", "H -3.62 2.84 14.37", "H -2.30 2.01 12.43", "H -2.86 9.33 9.56", "H -4.50 5.93 8.97", "H 0.30 2.20 9.72"]}, "run_times": ["rev-vdW-DF2 relaxation of a molecule in VASP, with the learned potential PET-MAD-S choosing the steps (13 atoms): 258 s on 32 vCPUs (AMD EPYC).", "single points of a molecule in VASP, in rev-vdW-DF2, optB88-vdW, BEEF-vdW (13 atoms): 193 s on 32 vCPUs (AMD EPYC).", "single points of a molecule in VASP, in r²SCAN+rVV10 (13 atoms): 223 s on 32 vCPUs (AMD EPYC).", "search over packings with the learned potential PET-MAD-S and D3, 12 runs (78 to 99 atoms): 316 to 723 s each on 32 vCPUs (AMD EPYC, Intel Xeon).", "rev-vdW-DF2 relaxation in VASP, with the learned potential PET-MAD-S choosing the steps, 13 runs (60 to 99 atoms): 399 to 2,062 s each on 32 vCPUs (AMD EPYC, Intel Xeon).", "single points in VASP, in rev-vdW-DF2, optB88-vdW, BEEF-vdW, 4 runs (60 to 99 atoms): 710 to 1,384 s each on 32 vCPUs (AMD EPYC).", "single points in VASP, in r²SCAN+rVV10, 4 runs (60 to 99 atoms): 2,019 to 5,215 s each on 32 vCPUs (AMD EPYC, Intel Xeon).", "single points in VASP, in rev-vdW-DF2, with spin, 3 runs (73 to 99 atoms): 567 to 912 s each on 32 vCPUs (AMD EPYC).", "search over packings with the learned potential PET-MAD-S and D3, 6 runs (69 to 73 atoms): 162 to 277 s each on 16 vCPUs (AMD EPYC, Intel Xeon)."]}